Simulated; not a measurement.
{"series": "NiSi2 (fluorite) with any excess held in solution", "what_changes": "the composition", "about": "These values are gathered from the members' own records, and the series may have further members that aren't given here. A pair of members is compared in the methods that have both. The methods disagree on it if two put it in opposite orders, each by more than any stated margin, and it's otherwise too close to tell if one is within that margin. Signs are counted likewise. A percentage is null where the mean size is within the margin. Agreement between methods doesn't show that they're right.", "quantities": [{"quantity": "the activation energy for carrying Ni through the bulk, in the direction where it's least, in eV", "methods_and_checks": ["Plane-wave DFT, on the structures of each member's meta-GGA, which began from a learned potential's search. PBEsol and RPBE are single points. An activation energy is the slope of the net transport's Arrhenius plot at 300 °C, with dilute defects in equilibrium, and includes their formation. In a compound a tracer's can be lower. This method missed its lab check. The main method differed from the measured values of 12 energies of vacancies' formation and migration by 12% on average; 5 elements' activation energies of self-diffusion by 3% on average; 5 elements' diffusion coefficients at high temperatures by a factor of 6.9 on average (all too low); 7 tracers' activation energies in compounds by 27% on average (5 too high); and 4 tracers' diffusion coefficients in compounds by a factor of 110 on average (all too low). Those are in Al, Co, Cu, Mo, MoSi2, Ni2Si, Ni3Al, NiAl, TiAl and W, and we found no firm value for Ru, Rh or Ir. Only the compounds' tracers were outside our limits. Compounds were taken as exactly stoichiometric, though a slight excess of one element can move their energies by more than these misses."], "members": [{"member": "0.2 at.% more Si", "note": "It leaves out the Si antisite with a vacancy, which could be faster.", "r²SCAN": 2.3, "PBEsol": 2.21, "RPBE": 1.95}, {"member": "stoichiometric", "note": "It leaves out the Si antisite with a vacancy, which could be faster. For the divacancy: One of its main hops, in some method, has a prefactor that is about a hundredfold or more from our hops' median. We haven't tested whether the harmonic approximation holds there, so what it carries may be far off.", "r²SCAN": 2.9, "PBEsol": 2.99, "RPBE": 2.66}, {"member": "0.2 at.% more Ni", "note": "It leaves out the Si antisite with a vacancy, which could be faster.", "r²SCAN": 1.88, "PBEsol": 2.11, "RPBE": 1.74}], "agreement": {"margin": 0.05, "all methods": {"on_each_member's_sign": {"agree": 3, "disagree": 0}, "on_each_pair's_order": {"agree": 3, "disagree": 0}}, "PBEsol against r²SCAN": {"on_each_member's_sign": {"agree": 3, "disagree": 0}, "on_each_pair's_order": {"agree": 3, "disagree": 0}, "mean_difference": 0.0767, "mean_absolute_difference_as_percent_of_the_mean_size": 5.8, "mean_absolute_difference_in_changes_between_members_as_percent_of_their_mean_size": 31.4}, "RPBE against r²SCAN": {"on_each_member's_sign": {"agree": 3, "disagree": 0}, "on_each_pair's_order": {"agree": 3, "disagree": 0}, "mean_difference": -0.243, "mean_absolute_difference_as_percent_of_the_mean_size": 10.3, "mean_absolute_difference_in_changes_between_members_as_percent_of_their_mean_size": 20.6}}}, {"quantity": "the activation energy for carrying Si through the bulk, in the direction where it's least, in eV", "methods_and_checks": ["Plane-wave DFT, on the structures of each member's meta-GGA, which began from a learned potential's search. PBEsol and RPBE are single points. An activation energy is the slope of the net transport's Arrhenius plot at 300 °C, with dilute defects in equilibrium, and includes their formation. In a compound a tracer's can be lower. This method missed its lab check. The main method differed from the measured values of 12 energies of vacancies' formation and migration by 12% on average; 5 elements' activation energies of self-diffusion by 3% on average; 5 elements' diffusion coefficients at high temperatures by a factor of 6.9 on average (all too low); 7 tracers' activation energies in compounds by 27% on average (5 too high); and 4 tracers' diffusion coefficients in compounds by a factor of 110 on average (all too low). Those are in Al, Co, Cu, Mo, MoSi2, Ni2Si, Ni3Al, NiAl, TiAl and W, and we found no firm value for Ru, Rh or Ir. Only the compounds' tracers were outside our limits. Compounds were taken as exactly stoichiometric, though a slight excess of one element can move their energies by more than these misses."], "members": [{"member": "0.2 at.% more Si", "note": "It leaves out the Si antisite with a vacancy, which could be faster.", "r²SCAN": 2.3, "PBEsol": 2.44, "RPBE": 2.24}, {"member": "stoichiometric", "note": "It leaves out the Si antisite with a vacancy, which could be faster. For the divacancy: One of its main hops, in some method, has a prefactor that is about a hundredfold or more from our hops' median. We haven't tested whether the harmonic approximation holds there, so what it carries may be far off.", "r²SCAN": 2.0, "PBEsol": 2.02, "RPBE": 1.89}, {"member": "0.2 at.% more Ni", "note": "It leaves out the Si antisite with a vacancy, which could be faster.", "r²SCAN": 1.55, "PBEsol": 1.72, "RPBE": 1.58}], "agreement": {"margin": 0.05, "all methods": {"on_each_member's_sign": {"agree": 3, "disagree": 0}, "on_each_pair's_order": {"agree": 3, "disagree": 0}}, "PBEsol against r²SCAN": {"on_each_member's_sign": {"agree": 3, "disagree": 0}, "on_each_pair's_order": {"agree": 3, "disagree": 0}, "mean_difference": 0.11, "mean_absolute_difference_as_percent_of_the_mean_size": 5.6, "mean_absolute_difference_in_changes_between_members_as_percent_of_their_mean_size": 20.0}, "RPBE against r²SCAN": {"on_each_member's_sign": {"agree": 3, "disagree": 0}, "on_each_pair's_order": {"agree": 3, "disagree": 0}, "mean_difference": -0.0467, "mean_absolute_difference_as_percent_of_the_mean_size": 3.4, "mean_absolute_difference_in_changes_between_members_as_percent_of_their_mean_size": 18.7}}}, {"quantity": "the activation energy for carrying whole formula units through the bulk, in the direction where it's least, in eV", "methods_and_checks": ["Plane-wave DFT, on the structures of each member's meta-GGA, which began from a learned potential's search. PBEsol and RPBE are single points. An activation energy is the slope of the net transport's Arrhenius plot at 300 °C, with dilute defects in equilibrium, and includes their formation. In a compound a tracer's can be lower. This method missed its lab check. The main method differed from the measured values of 12 energies of vacancies' formation and migration by 12% on average; 5 elements' activation energies of self-diffusion by 3% on average; 5 elements' diffusion coefficients at high temperatures by a factor of 6.9 on average (all too low); 7 tracers' activation energies in compounds by 27% on average (5 too high); and 4 tracers' diffusion coefficients in compounds by a factor of 110 on average (all too low). Those are in Al, Co, Cu, Mo, MoSi2, Ni2Si, Ni3Al, NiAl, TiAl and W, and we found no firm value for Ru, Rh or Ir. Only the compounds' tracers were outside our limits. Compounds were taken as exactly stoichiometric, though a slight excess of one element can move their energies by more than these misses."], "members": [{"member": "0.2 at.% more Si", "note": "It leaves out the Si antisite with a vacancy, which could be faster.", "r²SCAN": 2.3, "PBEsol": 2.33, "RPBE": 2.22}, {"member": "stoichiometric", "note": "It leaves out the Si antisite with a vacancy, which could be faster. For the divacancy: One of its main hops, in some method, has a prefactor that is about a hundredfold or more from our hops' median. We haven't tested whether the harmonic approximation holds there, so what it carries may be far off.", "r²SCAN": 2.9, "PBEsol": 2.99, "RPBE": 2.66}, {"member": "0.2 at.% more Ni", "note": "It leaves out the Si antisite with a vacancy, which could be faster.", "r²SCAN": 1.88, "PBEsol": 2.11, "RPBE": 1.74}], "agreement": {"margin": 0.05, "all methods": {"on_each_member's_sign": {"agree": 3, "disagree": 0}, "on_each_pair's_order": {"agree": 3, "disagree": 0}}, "PBEsol against r²SCAN": {"on_each_member's_sign": {"agree": 3, "disagree": 0}, "on_each_pair's_order": {"agree": 3, "disagree": 0}, "mean_difference": 0.117, "mean_absolute_difference_as_percent_of_the_mean_size": 4.9, "mean_absolute_difference_in_changes_between_members_as_percent_of_their_mean_size": 19.6}, "RPBE against r²SCAN": {"on_each_member's_sign": {"agree": 3, "disagree": 0}, "on_each_pair's_order": {"agree": 3, "disagree": 0}, "mean_difference": -0.153, "mean_absolute_difference_as_percent_of_the_mean_size": 6.5, "mean_absolute_difference_in_changes_between_members_as_percent_of_their_mean_size": 15.7}}}]}